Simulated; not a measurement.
{"material": "I4/mcm Mo₂B(101) on Fd-3m La₂Zr₂O₇(110)", "family": "metals on semiconductors and insulators", "design": {"substrate": "La2Zr2O7", "film": "Mo2B", "fit": 1}, "method": "One abrupt interface between two stoichiometric slabs in vacuum, at 0 K, with the film strained to the substrate. Indices are on the axes of each space group's standard setting. Each crystal was relaxed beforehand in r²SCAN+rVV10 in VASP. The learned potential PET-MAD ranked its faces and endings, and with D3 chose the arrangement, and but for magnetic metals and some other magnets set the film's thinning and inner displacements and each slab's far face, which DFT holds as they are. r²SCAN+rVV10 in our DFT code (PAW, 480 eV, dipole correction) relaxed up to 6 Å on each side of the interface, and the same atoms of each slab alone, for up to three pairs of endings. The values are those of the pair with the highest work of separation less the cost of its two cuts, which is the potential's less what the bare slabs gain in DFT. Band edges are those of the unstrained bulk crystals in HSE06, plus any spin–orbit shift from r²SCAN in VASP, lined up by the atoms' potentials in each slab's middle, and followed to the interface along any field there.", "check_against_measurements": {"summary": "The barriers were compared with published measurements on 249 pairs, whatever face was measured and with a pair's two barriers related by its measured gap, and were 0.45 eV off for electrons and 0.53 for holes (root mean square), with the largest misses on wide gaps. Their differences between two substrates under one metal beat predicting none, though for electrons only narrowly without the gaps of over 5 eV, but those between two metals on one substrate didn't: they were 0.44 eV off against 0.38, though 70% of those measured at 0.2 eV or more had the right sign. The works were compared with those of 62 pairs, mostly from liquid drops on ceramics or glass and then raised by 28% (the median by which the solid metals' calculated surface energies exceed their liquids' measured surface tensions), and were 0.76 J/m² too high on average, most of all on nitrides, SiC and diamond, and their differences were worse than predicting none (1.04 against 0.54 J/m²). The dipole is unchecked. Where two metals' barriers were calculated to differ by 0.65 eV or more, the measured difference was typically a third of that, so a ranking of metals is the calculation's, and may not hold in real contacts. The 25 electron barriers that were calculated at 0.6 eV or less, with 1.5 eV or more for holes, were 0.5 eV too low on average. About a fifth of the library was added after this comparison: most of its magnets, ordered alloys and semimetals, every crystal of over 24 atoms, and those with Pr, Nd or a noble gas. Eleven electron barriers with those metals, seven of them Cr's, were then 0.77 eV off, or 0.43 without Cr on BN, which was 2.2 eV too low. Three more were stopped unfinished.", "properties": {"electron barrier": {"bar": "missed, with an error in a change of substrate of 0.63 eV, against a bar of 0.40 and 1.31 for predicting no change", "least_change_taken_as_resolved": "0.65 eV"}, "hole barrier": {"bar": "missed, with an error in a change of substrate of 0.80 eV, against a bar of 0.40 and 1.71 for predicting no change", "least_change_taken_as_resolved": "0.8 eV"}}, "failed": {"a barrier's change between two metals on one substrate": "an error of 0.44 eV, against a bar of 0.40 and 0.38 for predicting no change", "work of separation": "an error in a change of 1.04 J/m², against a bar of 0.45 and 0.54 for predicting no change"}}, "known_limit": "Against measurements of liquid metals on crystals with a gap, this method's works of separation did worse than predicting no change. They are those of ideal, clean faces, and can be many times the measured ones, above all on diamond, SiC and nitrides. Our DFT code often warns that a k-mesh, which is shifted off Γ, lacks the crystal's symmetry. For 107 bulk crystals with that warning, the HSE06 gaps were within 0.1 eV of VASP's. Its effect on the slabs is untested.", "warnings": ["Nothing tests how far the two crystals would react in time, or whether this interface could be grown. Other faces, endings or oxygen contents can give very different values."], "caution": "Some of these results are doubtful; see the notes after them.", "substrate": {"formula": "La2Zr2O7", "space_group": "Fd-3m", "lattice_lengths_A": [10.784, 10.784, 10.784], "face": "(110)", "cells_in_the_ending": 1, "outer_planes_before_relaxing": "O₂, LaZr at 0.3 Å, O₂ at 0.7 Å, La₂Zr₂O₆ at 2.2 Å (the cut goes through a plane of O₄, and leaves it partly filled, with O₂)", "on_the_relaxed_bare_face": "each element's outermost atom lies at a depth of 0.0 Å for O, 0.2 Å for La and 0.3 Å for Zr", "hse06_gap_eV": 5.55, "r2scan_rvv10_gap_without_spin_orbit_coupling_eV": 4.49, "spin_orbit_coupling_included": true, "bare_ionisation_energy_eV": 6.64, "bare_electron_affinity_eV": 1.1}, "film": {"formula": "Mo2B", "space_group": "I4/mcm", "lattice_lengths_A": [5.533, 5.533, 4.753], "face": "(101)", "cells_in_the_ending": 1, "outer_planes_before_relaxing": "MoB, Mo at 0.6 Å, MoB at 1.9 Å, Mo at 2.4 Å", "on_the_relaxed_bare_face": "each element's outermost atom lies at a depth of 0.0 Å for Mo and 0.2 Å for B", "note": "The lattice lengths are the unstrained crystal's, and the bare levels the strained film's.", "bare_work_function_eV": 4.11}, "fit": "4 cells of Mo₂B(101) on 1 of La₂Zr₂O₇(110), with [10-1] along [1-10], in 82.2 Å² and 194 atoms; the film is strained by +4.5% and −2.6% in the plane and −0.6% along its normal", "values": {"electron_barrier_eV": 1.79, "hole_barrier_eV": 3.76, "work_of_separation_J_per_m2": 1.51, "shortest_distance_across_A": 1.98, "interface_dipole_eV": 1.22}, "standard_errors": {}, "definitions": {"electron_barrier_eV": "The substrate's conduction edge less the Fermi level.", "hole_barrier_eV": "The Fermi level less the substrate's valence edge.", "work_of_separation_J_per_m2": "The energy to part the interface into two relaxed slabs, with the film still strained.", "shortest_distance_across_A": "The shortest distance between an atom of the substrate and one of the film.", "interface_dipole_eV": "How far joining raises the film's levels against the substrate's, from where a common vacuum level puts them."}, "search": ["the learned potential PET-MAD, with D3's dispersion, relaxed 32 placings, and has a work of separation of 1.39 J/m² for this one", "La₂Zr₂O₇ ends, before relaxing and in one cell of its face, in O₂, LaZr at 0.3 Å, O₂ at 0.7 Å, La₂Zr₂O₆ at 2.2 Å (the cut goes through a plane of O₄, and leaves it partly filled, with O₂)", "Mo₂B ends, before relaxing and in one cell of its face, in MoB, Mo at 0.6 Å, MoB at 1.9 Å, Mo at 2.4 Å"], "other_endings": [], "bonding": "shortest distance across 1.98 Å (Mo–O, the film's atom first); contacts within 1.17 times their covalent radii and 0.7 Å of both atoms' shortest: Mo–O 4.9 per nm² at 1.98–2.37 Å, B–Zr 1.2 per nm² at 2.36 Å, B–La 1.2 per nm² at 3.02 Å, Mo–La 1.2 per nm² at 3.57 Å", "structure": {"cell_A": [[7.625, 0.0, 0.0], [0.0, 10.784, 0.0], [0.0, 0.0, 46.08]], "symbols": "O O La Zr O O La La Zr Zr O O O O O O O O O O La La Zr Zr O O O O La La Zr Zr O O O O O O O O O O La La Zr Zr O O O O La La Zr Zr O O O O O O O O O O La La Zr Zr O O O O La La Zr Zr O O O O O O O O O O La La Zr Zr O O O O La La Zr Zr O O O O O O O O La Zr O O Mo B Mo Mo B Mo Mo B Mo Mo B Mo Mo B Mo Mo B Mo Mo B Mo Mo B Mo Mo B Mo Mo B Mo Mo B Mo Mo B Mo Mo B Mo Mo B Mo Mo B Mo Mo B Mo Mo B Mo Mo B Mo Mo B Mo Mo B Mo Mo B Mo Mo B Mo Mo B Mo Mo B Mo Mo B Mo Mo B Mo Mo B Mo Mo B Mo", "substrate_atoms": 110, "positions_from_the_learned_potential_A": [[5.93, 8.13, 7.0], [1.7, 8.14, 6.99], [3.81, 9.62, 7.22], [7.62, 9.26, 7.32], [1.49, 0.01, 7.54], [6.13, 0.01, 7.54], [1.93, 6.74, 9.0], [5.7, 6.74, 8.99], [1.81, 1.2, 9.16], [5.82, 1.2, 9.16], [3.81, 8.34, 9.03], [0.0, 5.55, 9.14], [0.0, 2.13, 9.09], [3.81, 0.68, 8.86], [0.0, 8.57, 9.15], [3.81, 5.23, 9.07], [1.6, 10.75, 10.68], [2.25, 2.71, 10.54], [5.37, 2.71, 10.53], [6.03, 10.75, 10.68], [7.62, 4.05, 10.84], [3.81, 9.31, 11.07], [7.62, 9.36, 11.06], [3.81, 4.12, 10.84], [6.03, 8.11, 11.32], [5.38, 5.39, 11.35], [2.24, 5.39, 11.35], [1.6, 8.11, 11.32], [5.72, 1.35, 12.88], [1.91, 1.35, 12.88], [5.72, 6.74, 12.88], [1.91, 6.74, 12.88], [0.0, 2.7, 12.88], [3.81, 0.0, 12.88], [3.81, 7.63, 12.88], [0.0, 5.85, 12.88], [3.81, 3.16, 12.88], [0.0, 10.32, 12.88], [5.39, 5.39, 14.46], [6.05, 8.09, 14.46], [1.58, 8.09, 14.46], [2.23, 5.39, 14.46], [3.81, 9.44, 14.79], [0.0, 4.04, 14.79], [3.81, 4.04, 14.79], [0.0, 9.44, 14.79], [2.23, 2.7, 15.12], [1.58, 0.0, 15.12], [6.05, 0.0, 15.12], [5.39, 2.7, 15.12], [1.91, 6.74, 16.69], [5.72, 6.74, 16.69], [1.91, 1.35, 16.69], [5.72, 1.35, 16.69], [3.81, 8.09, 16.69], [0.0, 5.39, 16.69], [0.0, 2.23, 16.69], [3.81, 0.46, 16.69], [0.0, 8.55, 16.69], [3.81, 4.93, 16.69], [1.58, 0.0, 18.27], [2.23, 2.7, 18.27], [5.39, 2.7, 18.27], [6.05, 0.0, 18.27], [0.0, 4.04, 18.6], [3.81, 9.44, 18.6], [0.0, 9.44, 18.6], [3.81, 4.04, 18.6], [6.05, 8.09, 18.93], [5.39, 5.39, 18.93], [2.23, 5.39, 18.93], [1.58, 8.09, 18.93], [5.72, 1.35, 20.51], [1.91, 1.35, 20.51], [5.72, 6.74, 20.51], [1.91, 6.74, 20.51], [0.0, 2.7, 20.51], [3.81, 0.0, 20.51], [3.81, 7.63, 20.51], [0.0, 5.85, 20.51], [3.81, 3.16, 20.51], [0.0, 10.32, 20.51], [5.39, 5.39, 22.05], [6.04, 8.13, 22.02], [1.59, 8.12, 22.06], [2.26, 5.39, 22.05], [3.82, 9.27, 22.29], [7.62, 4.11, 22.49], [3.82, 4.12, 22.51], [7.62, 9.36, 22.39], [2.23, 2.72, 22.86], [1.58, 10.75, 22.89], [6.01, 10.77, 22.79], [5.41, 2.73, 22.81], [1.99, 6.66, 24.38], [5.69, 6.7, 24.44], [1.8, 1.34, 24.29], [5.81, 1.32, 24.22], [3.89, 8.25, 24.27], [0.02, 5.54, 24.22], [7.61, 2.23, 24.37], [3.82, 0.98, 24.63], [7.54, 8.55, 24.26], [3.83, 5.14, 24.29], [1.51, 0.26, 26.13], [6.17, 0.11, 25.94], [3.83, 9.82, 26.1], [0.03, 9.37, 26.14], [5.88, 8.13, 26.44], [1.88, 8.3, 26.1], [7.38, 2.77, 39.09], [5.66, 1.13, 38.81], [0.44, 0.24, 38.63], [5.82, 10.04, 37.48], [4.43, 1.12, 37.28], [6.56, 2.06, 36.87], [0.35, 0.15, 35.7], [2.54, 1.11, 35.33], [4.87, 0.2, 35.11], [6.37, 2.0, 33.89], [1.0, 1.09, 33.61], [7.06, 10.09, 33.32], [4.74, 0.2, 32.09], [7.07, 1.12, 31.87], [1.64, 0.15, 31.53], [6.86, 10.14, 30.37], [5.19, 1.11, 29.97], [7.61, 1.93, 29.71], [1.56, 0.24, 28.38], [3.95, 1.12, 28.36], [6.09, 0.32, 28.07], [7.38, 8.17, 39.09], [5.66, 6.52, 38.81], [0.44, 5.63, 38.63], [5.82, 4.65, 37.48], [4.43, 6.51, 37.28], [6.56, 7.45, 36.87], [0.35, 5.55, 35.7], [2.54, 6.5, 35.33], [4.87, 5.6, 35.11], [6.37, 7.39, 33.89], [1.0, 6.48, 33.61], [7.06, 4.7, 33.32], [4.75, 5.6, 32.1], [7.08, 6.5, 31.9], [1.66, 5.55, 31.51], [6.86, 4.75, 30.35], [5.19, 6.53, 29.91], [7.57, 7.36, 29.78], [1.53, 5.6, 28.61], [3.96, 6.5, 28.43], [6.08, 5.47, 28.1], [3.57, 0.08, 39.09], [1.85, 9.22, 38.81], [4.25, 8.32, 38.63], [2.01, 7.35, 37.48], [0.62, 9.21, 37.28], [2.75, 10.15, 36.87], [4.16, 8.24, 35.7], [6.35, 9.2, 35.33], [1.05, 8.29, 35.11], [2.55, 10.09, 33.89], [4.81, 9.17, 33.61], [3.25, 7.39, 33.32], [0.95, 8.3, 32.11], [3.26, 9.2, 31.87], [5.46, 8.25, 31.54], [3.11, 7.45, 30.37], [1.41, 9.23, 29.92], [3.79, 10.03, 29.69], [5.45, 8.3, 28.45], [0.1, 9.25, 28.52], [2.01, 8.04, 28.07], [3.57, 5.47, 39.09], [1.85, 3.82, 38.81], [4.25, 2.93, 38.63], [2.01, 1.96, 37.48], [0.62, 3.82, 37.28], [2.75, 4.76, 36.87], [4.16, 2.85, 35.7], [6.35, 3.8, 35.33], [1.05, 2.9, 35.11], [2.55, 4.69, 33.89], [4.81, 3.78, 33.61], [3.25, 2.0, 33.32], [0.94, 2.9, 32.1], [3.25, 3.79, 31.87], [5.44, 2.85, 31.51], [3.04, 2.04, 30.32], [1.37, 3.8, 29.95], [3.8, 4.66, 29.73], [5.36, 2.94, 28.59], [0.12, 3.8, 28.4], [2.25, 2.81, 28.11]], "relaxed_positions_A": [[5.93, 8.13, 7.0], [1.7, 8.14, 6.99], [3.81, 9.62, 7.22], [7.62, 9.26, 7.32], [1.49, 0.01, 7.54], [6.13, 0.01, 7.54], [1.93, 6.74, 9.0], [5.7, 6.74, 8.99], [1.81, 1.2, 9.16], [5.82, 1.2, 9.16], [3.81, 8.34, 9.03], [0.0, 5.55, 9.14], [0.0, 2.13, 9.09], [3.81, 0.68, 8.86], [0.0, 8.57, 9.15], [3.81, 5.23, 9.07], [1.6, 10.75, 10.68], [2.25, 2.71, 10.54], [5.37, 2.71, 10.53], [6.03, 10.75, 10.68], [7.62, 4.05, 10.84], [3.81, 9.31, 11.07], [7.62, 9.36, 11.06], [3.81, 4.12, 10.84], [6.03, 8.11, 11.32], [5.38, 5.39, 11.35], [2.24, 5.39, 11.35], [1.6, 8.11, 11.32], [5.72, 1.35, 12.88], [1.91, 1.35, 12.88], [5.72, 6.74, 12.88], [1.91, 6.74, 12.88], [0.0, 2.7, 12.88], [3.81, 0.0, 12.88], [3.81, 7.63, 12.88], [0.0, 5.85, 12.88], [3.81, 3.16, 12.88], [0.0, 10.32, 12.88], [5.39, 5.39, 14.46], [6.05, 8.09, 14.46], [1.58, 8.09, 14.46], [2.23, 5.39, 14.46], [3.81, 9.44, 14.79], [0.0, 4.04, 14.79], [3.81, 4.04, 14.79], [0.0, 9.44, 14.79], [2.23, 2.7, 15.12], [1.58, 0.0, 15.12], [6.05, 0.0, 15.12], [5.39, 2.7, 15.12], [1.91, 6.74, 16.69], [5.72, 6.74, 16.69], [1.91, 1.35, 16.69], [5.72, 1.35, 16.69], [3.81, 8.09, 16.69], [0.0, 5.39, 16.69], [0.0, 2.23, 16.69], [3.81, 0.46, 16.69], [0.0, 8.55, 16.69], [3.81, 4.93, 16.69], [1.58, 0.0, 18.27], [2.23, 2.7, 18.27], [5.39, 2.7, 18.27], [6.05, 0.0, 18.27], [0.0, 4.04, 18.6], [3.81, 9.44, 18.6], [0.0, 9.44, 18.6], [3.81, 4.04, 18.6], [6.05, 8.09, 18.93], [5.39, 5.39, 18.93], [2.23, 5.39, 18.93], [1.58, 8.09, 18.93], [5.72, 1.35, 20.51], [1.91, 1.35, 20.51], [5.72, 6.74, 20.51], [1.91, 6.74, 20.51], [0.0, 2.7, 20.51], [3.81, 0.0, 20.51], [3.81, 7.63, 20.51], [0.0, 5.85, 20.51], [3.81, 3.16, 20.51], [0.0, 10.32, 20.51], [5.39, 5.39, 22.05], [6.03, 8.12, 22.05], [1.58, 8.1, 22.07], [2.25, 5.38, 22.05], [3.81, 9.3, 22.32], [7.62, 4.09, 22.52], [3.82, 4.11, 22.52], [7.62, 9.36, 22.4], [2.23, 2.72, 22.84], [1.6, 10.76, 22.82], [6.02, 10.78, 22.79], [5.41, 2.72, 22.81], [1.98, 6.66, 24.35], [5.69, 6.73, 24.36], [1.8, 1.3, 24.26], [5.81, 1.33, 24.24], [3.86, 8.26, 24.27], [0.0, 5.53, 24.24], [7.63, 2.21, 24.34], [3.82, 0.87, 24.55], [7.57, 8.57, 24.27], [3.83, 5.15, 24.29], [1.49, 0.19, 26.07], [6.18, 0.09, 25.96], [3.83, 9.81, 26.11], [0.02, 9.33, 26.19], [5.87, 8.12, 26.42], [1.86, 8.22, 26.15], [7.35, 2.75, 39.12], [5.64, 1.1, 38.84], [0.41, 0.21, 38.66], [5.8, 10.02, 37.51], [4.4, 1.09, 37.31], [6.54, 2.04, 36.9], [0.32, 0.13, 35.73], [2.51, 1.08, 35.36], [4.84, 0.18, 35.14], [6.34, 1.97, 33.92], [0.97, 1.06, 33.64], [7.04, 10.06, 33.35], [4.74, 0.15, 32.13], [7.02, 1.09, 31.87], [1.61, 0.13, 31.57], [6.9, 10.09, 30.4], [5.3, 1.05, 30.07], [7.65, 1.91, 29.72], [1.6, 0.22, 28.43], [3.88, 1.08, 28.32], [6.11, 0.28, 28.09], [7.35, 8.14, 39.12], [5.64, 6.49, 38.84], [0.41, 5.6, 38.66], [5.8, 4.63, 37.51], [4.4, 6.49, 37.31], [6.54, 7.43, 36.9], [0.32, 5.52, 35.73], [2.51, 6.47, 35.36], [4.84, 5.57, 35.14], [6.34, 7.36, 33.92], [0.97, 6.45, 33.64], [7.04, 4.67, 33.35], [4.75, 5.56, 32.12], [7.06, 6.46, 31.91], [1.62, 5.53, 31.55], [6.89, 4.71, 30.37], [5.21, 6.49, 29.93], [7.6, 7.34, 29.78], [1.55, 5.55, 28.66], [3.95, 6.48, 28.44], [6.07, 5.37, 28.14], [3.54, 0.05, 39.12], [1.82, 9.19, 38.84], [4.23, 8.3, 38.66], [1.98, 7.32, 37.51], [0.59, 9.18, 37.31], [2.72, 10.12, 36.9], [4.13, 8.22, 35.73], [6.32, 9.17, 35.36], [1.03, 8.27, 35.14], [2.53, 10.06, 33.92], [4.78, 9.15, 33.64], [3.22, 7.37, 33.35], [0.95, 8.26, 32.12], [3.25, 9.17, 31.88], [5.45, 8.22, 31.57], [3.14, 7.41, 30.4], [1.46, 9.21, 29.95], [3.84, 10.02, 29.68], [5.46, 8.22, 28.46], [0.15, 9.24, 28.55], [2.1, 8.02, 28.1], [3.54, 5.44, 39.12], [1.82, 3.8, 38.84], [4.23, 2.91, 38.66], [1.98, 1.93, 37.51], [0.59, 3.79, 37.31], [2.72, 4.73, 36.9], [4.13, 2.82, 35.73], [6.32, 3.78, 35.36], [1.03, 2.87, 35.14], [2.53, 4.67, 33.92], [4.78, 3.76, 33.64], [3.22, 1.98, 33.35], [0.92, 2.85, 32.12], [3.22, 3.76, 31.87], [5.41, 2.84, 31.56], [3.09, 1.97, 30.36], [1.41, 3.75, 30.01], [3.81, 4.62, 29.74], [5.34, 2.84, 28.64], [0.15, 3.76, 28.4], [2.32, 2.83, 28.15]], "largest_force_eV_per_A": 0.046}, "notes_on_the_results": {"warnings": ["La₂Zr₂O₇'s bare levels, and so the dipole, are those of its partly filled plane, and may be far from a real surface's. So may the line-up, where the crystals hardly bond."]}, "run_times": ["structure search with the learned potential PET-MAD and D3 (194 atoms): 712 s on 16 vCPUs (AMD EPYC).", "r²SCAN+rVV10 potentials and edges of a bulk crystal in our DFT code (22 atoms): 9 s on 16 vCPUs (AMD EPYC).", "HSE06 band edges of a bulk crystal in our DFT code (22 atoms): 13 s on 60 vCPUs (AMD EPYC).", "r²SCAN+rVV10 relaxation of a slab in our DFT code, 3 runs (84 to 194 atoms): 84 to 430 s each on 16 vCPUs (AMD EPYC, Intel Xeon).", "r²SCAN+rVV10 single point of a slab in our DFT code (194 atoms): 562 s on 60 vCPUs (Intel Xeon).", "r²SCAN+rVV10 single point of a slab in our DFT code, 2 runs (84 to 110 atoms): 73 to 169 s each on 16 vCPUs (Intel Xeon)."]}